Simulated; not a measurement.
{"title": "Diffusion of Ag through Ni₂Si, as an interstitial", "series": ["Ag in silicides, between the sites", "Guests in Ni₂Si, between the sites"], "method": "Plane-wave PAW DFT in our DFT code, in a neutral periodic cell of the ideal crystal, of fixed size, at 0 K, with no zero-point energy or spin–orbit coupling. The learned potential PET-OMat-S 1.0 proposed starting structures, and gives none of the values. r²SCAN relaxed them with quicker settings: a 2×2×2 k-mesh, a smearing of 0.2 eV, coarser grids, larger cores for a host's late metals, and plane waves that fade out around 390 eV. r²SCAN's energies are single points at those structures, on a 7×7×6 mesh (interpolated from a coarser one) with that cutoff at 510 eV and a search for lower electronic and magnetic states, and are extrapolated from a smearing of 0.1 eV to none. PBEsol, RPBE and optB86b-vdW gave single points on the coarse mesh, with spin only where r²SCAN has moments and with those structures stretched to each one's own lattice, and take r²SCAN's correction for the mesh.", "search": "The potential found 37 forms and tried 159 paths between them. r²SCAN then made 25 relaxations, screened the saddles that could matter by single points, and made 16 climbing-image elastic bands, from bent starts. No saddle's vibrations were calculated. The search lets the guest push out a host atom that stays near, but adds no other defect to the ideal crystal. This is diffusion through the perfect lattice, while in a real film grain boundaries are often much faster.", "definitions": "The migration barrier is the highest saddle of the lowest path found on which the guest can travel without end, over the defect's lowest form. The highest saddle over the guest's own element is the solution energy plus the barrier. The guest comes from face-centred cubic Ag. A relaxation volume is by how much the defect would swell the crystal at a fixed shape (which the bulk modulus also assumes), and directions are on the conventional cell's three axes.", "known_errors": "Interstitials' barriers in compounds haven't been checked against measurements. In tests, a final mesh 1.6 times as dense moved 9 barriers by 0.01 eV on average (0.4% of their size, and 0.03 eV at most), and 21 vacancies' formation energies by 0.03 eV on average (1.4% of their size, and 0.13 eV at most). Cells of twice the size moved 14 barriers by 0.09 eV on average (3.0% of their size, and 0.39 eV at most), and 12 vacancies' formation energies by 0.07 eV on average (2.3% of their size, and 0.29 eV at most). VASP in our DFT code's place moved 7 barriers by 0.01 eV on average (0.3% of their size, and 0.02 eV at most), and 4 vacancies' formation energies by 0.01 eV on average (0.3% of their size, and 0.02 eV at most). The search can miss a lower path or form. Of 53 routes that a test searched again, twice as hard and with other potentials, 4 ended with a saddle or a resting form over 0.1 eV lower, and 2 with one that much higher, by up to 23% of the barrier. ", "doubts": ["Some of these results are doubtful; see the notes after them."], "host": {"name": "Ni₂Si", "structure": "Co₂Si type", "space_group": "Pnma (62)", "r²SCAN lattice constants, Å": [4.93, 3.698, 7.01], "r²SCAN bulk modulus, GPa": 219, "supercell": "96 sites, at least 10.19 Å from their images", "formation energy, eV per atom": {"r²SCAN": -0.53, "PBEsol": -0.62, "RPBE": -0.51, "optB86b-vdW": -0.54}, "r²SCAN mean Bader charges, e": {"Ni": -0.28, "Si": 0.56}, "r²SCAN chemical potentials, in eV from the pure elements'": {"Ni-rich": {"Ni": 0.0, "Si": -1.58}, "Si-rich": {"Ni": -0.79, "Si": 0.0}}}, "values": {"migration barrier, eV": {"r²SCAN": 1.5, "PBEsol": 1.39, "RPBE": 1.3, "optB86b-vdW": 1.29}, "solution energy, eV": {"r²SCAN": 4.8, "PBEsol": 4.77, "RPBE": 4.27, "optB86b-vdW": 4.44}, "highest saddle over the guest's own element, eV": {"r²SCAN": 6.3, "PBEsol": 6.16, "RPBE": 5.57, "optB86b-vdW": 5.73}, "directions": "That barrier is for travel along [0 1 0] or any equivalent.", "migration barrier within the (1 0 0) plane or any equivalent, eV": {"r²SCAN": 1.75, "PBEsol": 1.61, "RPBE": 1.55, "optB86b-vdW": 1.56}, "migration barrier in all three dimensions, eV": {"r²SCAN": 1.79, "PBEsol": 1.67, "RPBE": 1.6, "optB86b-vdW": 1.62}, "agreement": "r²SCAN, PBEsol, RPBE and optB86b-vdW put the migration barrier from 1.29 to 1.50 eV, a spread of 14% of r²SCAN's value."}, "rates": {"about": "Each is log₁₀ of a rate in s⁻¹, as ν exp(−E/kT) with that functional's energy. ν is 1.9 THz, the frequency in a sine-shaped well of the limiting hop's r²SCAN height, length and mass. That leaves out the entropy and the number of equivalent hops, which can add two or more decades, and an error of 0.1 eV is 0.75 decades at 400 °C.", "one interstitial's passages over the highest saddle": {"100 °C": {"r²SCAN": -7.9, "PBEsol": -6.5, "RPBE": -5.3, "optB86b-vdW": -5.2}, "400 °C": {"r²SCAN": 1.1, "PBEsol": 1.9, "RPBE": 2.5, "optB86b-vdW": 2.6}, "800 °C": {"r²SCAN": 5.3, "PBEsol": 5.8, "RPBE": 6.2, "optB86b-vdW": 6.2}}}, "the lowest form, in r²SCAN": {"form": "The guest is on a site of Ni, 0.17 Å from its centre. Empty or shared site: Ni (3.3 Å from the guest). An atom of Ni (2.7 Å from the guest) lies off the sites, 2.07 Å from an atom of Si. An atom of Ni (3.9 Å from the guest) lies off the sites, 2.05 Å from an atom of Si.", "guest's nearest atoms' distances, Å": {"Si": [2.49, 2.53, 2.65, 2.66, 2.68], "Ni": [2.64, 2.65, 2.65, 2.66, 2.68, 2.68, 2.73, 2.74, 2.75, 3.17]}, "guest's Bader charge, e": -0.07, "guest's Bader volume, Å³": 13.9, "guest's moment, μB": 0.0, "relaxation volume, Å³": 25.4, "atoms around the guest (x y z from it, Å)": "Si 1.50 1.93 -0.45; Si 1.47 -1.96 -0.64; Ni -1.61 1.91 -0.89; Ni -1.61 -1.87 -0.95; Si -1.35 0.18 -2.27; Ni -2.54 -0.02 0.78; Si -1.31 1.85 1.40; Ni -0.69 -0.05 2.57; Si -1.29 -1.91 1.36; Ni 0.45 -0.80 -2.52; Ni 2.53 -0.03 0.90; Ni 1.01 -1.88 1.71; Ni 1.00 1.81 1.79; Ni 2.26 0.12 -1.56; Ni 0.43 1.77 -2.59; Si 1.53 -0.03 3.05"}, "the highest saddle, in r²SCAN": {"on a hop in which": "an atom of Ni moves 2.98 Å, the guest moves 2.54 Å, an atom of Ni moves 1.77 Å, an atom of Ni moves 1.14 Å and an atom of Ni moves 1.06 Å", "guest's nearest atoms' distances, Å": {"Si": [2.23, 2.52, 2.56], "Ni": [2.29, 2.34, 2.4, 2.73, 2.79, 2.85, 2.87, 2.9]}, "guest's Bader charge, e": -0.34, "guest's Bader volume, Å³": 14.2, "guest's moment, μB": 0.0, "relaxation volume, Å³": 27.5, "atoms around the guest (x y z from it, Å)": "Si 1.99 -0.99 0.16; Ni -2.05 -1.03 -0.10; Ni 1.17 1.52 -1.33; Ni 0.00 1.47 1.90; Si -1.80 1.06 -1.40; Si -1.20 -0.63 2.17; Ni -0.51 -0.75 -2.57; Ni 0.61 -2.54 -0.96; Ni 2.47 1.16 0.82; Ni 1.39 -0.67 2.41; Ni -2.50 1.14 0.92; Ni -0.06 -2.52 1.46; Ni 2.06 -0.74 -2.11; Ni -1.03 2.88 -0.21; Si 1.21 3.01 0.34; Si -1.65 -2.63 -1.51"}, "path": {"about": "Energies here are r²SCAN's with the quicker settings, over form A, which is the lowest with the final ones. These hops can be repeated without end, and each round advances the guest by 3.7 Å along [0 1 0] on average.", "forms": {"A": {"energy, eV": 0.0, "form": "The guest is on a site of Ni, 0.17 Å from its centre. Empty or shared site: Ni (3.3 Å from the guest). An atom of Ni (2.7 Å from the guest) lies off the sites, 2.07 Å from an atom of Si. An atom of Ni (3.9 Å from the guest) lies off the sites, 2.05 Å from an atom of Si."}, "B": {"energy, eV": 0.15, "form": "The guest is on a site of Ni, 0.06 Å from its centre. Empty or shared sites: Ni (2.5 Å from the guest), Ni (2.6 Å from the guest). An atom of Ni (2.6 Å from the guest) lies off the sites, 2.14 Å from an atom of Si. An atom of Ni (2.7 Å from the guest) lies off the sites, 2.19 Å from an atom of Ni. An atom of Ni (2.9 Å from the guest) lies off the sites, 2.1 Å from an atom of Si."}, "C": {"energy, eV": 0.93, "form": "The guest is on a site of Ni, 0.41 Å from its centre. Empty or shared site: Ni (2.9 Å from the guest). An atom of Ni (2.4 Å from the guest) lies off the sites, 2.06 Å from an atom of Si. An atom of Ni (3.6 Å from the guest) lies off the sites, 2.04 Å from an atom of Si."}, "D": {"energy, eV": 0.32, "form": "The guest is on a site of Ni, 0.17 Å from its centre. Empty or shared sites: Ni (2.5 Å from the guest), Ni (3.9 Å from the guest). An atom of Ni (2.5 Å from the guest) lies off the sites, 2.09 Å from an atom of Si. An atom of Ni (3.0 Å from the guest) lies off the sites, 2.16 Å from an atom of Ni. An atom of Ni (4.2 Å from the guest) lies off the sites, 2.14 Å from an atom of Si."}, "E": {"energy, eV": 0.83, "form": "The guest is on a site of Ni, 0.59 Å from its centre. Empty or shared sites: Ni (3.2 Å from the guest), Ni (5.5 Å from the guest). An atom of Ni (2.4 Å from the guest) lies off the sites, 2.07 Å from an atom of Si. An atom of Ni (4.0 Å from the guest) lies off the sites, 2.13 Å from an atom of Ni. An atom of Ni (6.2 Å from the guest) lies off the sites, 2.14 Å from an atom of Si."}}, "hops": [{"from": "A", "to": "B", "in which": "an atom of Ni moves 1.08 Å and an atom of Ni moves 1.06 Å", "top, eV": 0.32}, {"from": "B", "to": "C", "in which": "an atom of Ni moves 2.44 Å, the guest moves 2.34 Å, an atom of Ni moves 1.82 Å, an atom of Ni moves 1.36 Å and an atom of Ni moves 1.15 Å", "top, eV": 1.34}, {"from": "C", "to": "D", "in which": "an atom of Ni moves 1.37 Å and an atom of Ni moves 1.37 Å", "top, eV": 0.95}, {"from": "D", "to": "E", "in which": "an atom of Ni moves 2.98 Å, the guest moves 2.54 Å, an atom of Ni moves 1.77 Å, an atom of Ni moves 1.14 Å and an atom of Ni moves 1.06 Å", "top, eV": 1.53}, {"from": "E", "to": "D", "in which": "an atom of Ni moves 2.98 Å, the guest moves 2.54 Å, an atom of Ni moves 1.77 Å, an atom of Ni moves 1.14 Å and an atom of Ni moves 1.06 Å", "top, eV": 1.53}, {"from": "D", "to": "C", "in which": "an atom of Ni moves 1.37 Å and an atom of Ni moves 1.37 Å", "top, eV": 0.95}, {"from": "C", "to": "B", "in which": "an atom of Ni moves 2.44 Å, the guest moves 2.34 Å, an atom of Ni moves 1.82 Å, an atom of Ni moves 1.36 Å and an atom of Ni moves 1.15 Å", "top, eV": 1.34}, {"from": "B", "to": "A", "in which": "an atom of Ni moves 1.08 Å and an atom of Ni moves 1.06 Å", "top, eV": 0.32}]}, "notes_on_the_results": {"doubts": ["With the lowest interstitial the whole cell distorts (its far half by 0.10 Å), so that energy may depend much on the cell's size."]}, "run_times": ["r²SCAN relaxation of the perfect supercell, in our DFT code (96 atoms): 31 s on 16 vCPUs (AMD EPYC).", "r²SCAN single points at the full cutoff, on the fine mesh with a search for lower electronic states, and on the coarse mesh, in our DFT code, 9 runs (96 to 97 atoms): 29 to 35 s each on one H100.", "single points in PBEsol, RPBE, optB86b-vdW, in our DFT code, 2 runs (96 to 97 atoms): 16 to 41 s each on one H100.", "relaxations of a reference crystal or molecule in each functional, in our DFT code, 8 runs (1 to 12 atoms): 6 to 52 s each on 8 vCPUs (AMD EPYC).", "a search for forms and paths with the learned potential PET-OMat-S 1.0, which only proposes structures (97 atoms): 2,053 s on 8 vCPUs (AMD EPYC).", "a stretch of the search for the lowest path, which is many r²SCAN relaxations and elastic bands, in our DFT code (97 atoms): 393 s on one H100."]}